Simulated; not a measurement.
{"material": "amorphous Al₇₁Si₂₄Y₅ oxide", "family": "silicate, aluminate and oxynitride glasses", "design": {"Al": 71, "Mg": 0, "Sr": 0, "La": 0, "Y": 5, "Sc": 0, "Ta": 0, "Ti": 0, "nitrogen": 0}, "nominal_atomic_percent": {"Al": 27.1, "Si": 9.16, "Y": 1.91, "O": 61.83}, "method": "One small cell of this glass, which a learned potential quenched from the melt. r²SCAN in the DFT code relaxed the atoms without spin, in a cell whose volume the potential had set, and HSE06 was run on the result. A gap lies between a cell's highest filled and lowest empty levels at Γ, so tail and defect states count. The formation energy is from the elements' crystals and O₂ and N₂ molecules, with no correction. The quench is many orders of magnitude faster than any real melt's, and the glass has no hydrogen or pores, so a deposited film may be denser or lighter. This composition may crystallise or unmix when it is really melted.", "check_against_measurements": "None of these values has been checked against measurements.", "atoms_in_the_cell": {"Al": 22, "O": 50, "Si": 7, "Y": 2}, "shows_crystalline_order": false, "formation_energy_ev_per_atom": -3.085, "r2scan_gap_ev": 4.527, "hse06_gap_ev": 5.604, "relaxation": {"converged": true, "steps": 7, "energy_change_ev": -0.071, "largest_force_left_ev_per_angstrom": 0.025}, "structure_from_the_learned_potential": {"cubic_cell_side_angstrom": 10.015, "positions_angstrom": {"Al": [[5.526, 6.113, 4.046], [5.221, 6.349, 8.593], [5.818, 0.668, 6.3], [3.046, 9.42, 1.588], [1.815, 3.018, 6.937], [1.066, 4.37, 0.008], [9.052, 3.48, 2.028], [3.416, 1.45, 3.165], [0.679, 7.784, 6.012], [8.993, 0.752, 6.562], [1.41, 3.867, 3.486], [6.897, 8.707, 7.802], [9.222, 2.526, 9.144], [5.011, 3.917, 6.392], [2.704, 5.465, 5.479], [4.218, 7.837, 6.448], [5.958, 2.943, 8.607], [9.133, 3.311, 5.76], [1.896, 6.78, 8.207], [6.382, 1.885, 1.083], [7.419, 1.25, 3.777], [4.738, 3.692, 3.276]], "O": [[1.79, 4.206, 1.607], [8.334, 4.81, 5.576], [1.13, 3.385, 8.553], [0.462, 7.887, 7.865], [4.233, 6.417, 5.364], [3.629, 7.05, 8.022], [5.539, 4.269, 4.765], [2.163, 1.3, 6.9], [7.678, 2.313, 2.332], [4.894, 1.917, 9.606], [1.753, 5.968, 9.719], [0.503, 8.851, 0.155], [5.945, 7.358, 7.294], [5.637, 6.806, 0.191], [4.244, 9.889, 2.823], [8.084, 8.323, 9.028], [1.574, 6.235, 6.548], [3.245, 4.031, 6.457], [7.44, 9.873, 6.566], [9.438, 4.746, 3.242], [0.007, 9.878, 2.487], [0.301, 9.684, 5.801], [0.866, 3.461, 5.437], [1.928, 8.112, 2.05], [3.732, 9.435, 0.023], [2.408, 0.672, 4.378], [7.016, 9.582, 3.265], [6.245, 0.106, 0.652], [8.553, 1.758, 5.016], [5.052, 2.327, 2.243], [8.947, 2.518, 7.336], [5.666, 2.342, 6.955], [5.297, 7.774, 3.3], [5.026, 9.166, 5.495], [4.766, 5.294, 2.606], [9.593, 7.062, 4.86], [5.792, 1.169, 4.557], [7.275, 6.278, 3.666], [5.478, 4.602, 8.058], [9.904, 1.585, 0.489], [9.355, 4.04, 0.357], [0.348, 2.48, 2.848], [9.113, 7.448, 1.867], [2.258, 0.999, 1.763], [3.109, 3.102, 3.67], [9.483, 0.339, 8.245], [5.482, 9.861, 8.062], [2.485, 8.634, 6.1], [7.335, 2.565, 9.618], [2.107, 5.486, 3.858]], "Si": [[5.009, 0.262, 9.583], [0.3, 8.456, 1.725], [8.7, 5.806, 4.332], [1.917, 0.173, 5.786], [9.61, 8.888, 8.856], [5.451, 9.348, 3.851], [0.629, 1.227, 1.847]], "Y": [[2.892, 6.048, 1.824], [6.966, 7.787, 1.626]]}}, "structure_relaxed_by_dft": {"cubic_cell_side_angstrom": 10.015, "positions_angstrom": {"Al": [[5.51, 6.12, 4.026], [5.272, 6.346, 8.574], [5.814, 0.657, 6.287], [3.045, 9.431, 1.581], [1.805, 3.007, 6.949], [1.031, 4.38, 0.014], [9.051, 3.484, 2.038], [3.418, 1.448, 3.173], [0.669, 7.791, 6.028], [8.99, 0.771, 6.556], [1.391, 3.849, 3.523], [6.904, 8.711, 7.815], [9.249, 2.497, 9.129], [5.001, 3.911, 6.38], [2.706, 5.478, 5.499], [4.241, 7.834, 6.46], [5.96, 2.924, 8.586], [9.114, 3.322, 5.759], [1.917, 6.79, 8.21], [6.386, 1.875, 1.07], [7.423, 1.248, 3.766], [4.714, 3.7, 3.257]], "O": [[1.749, 4.226, 1.625], [8.318, 4.826, 5.598], [1.078, 3.373, 8.56], [0.48, 7.912, 7.882], [4.234, 6.421, 5.363], [3.661, 7.036, 8.029], [5.513, 4.274, 4.749], [2.184, 1.297, 6.905], [7.666, 2.327, 2.328], [4.881, 1.914, 9.588], [1.761, 5.956, 9.716], [0.514, 8.902, 0.173], [5.977, 7.353, 7.268], [5.74, 6.805, 0.145], [4.257, 9.902, 2.804], [8.111, 8.365, 9.029], [1.561, 6.239, 6.56], [3.232, 4.039, 6.473], [7.439, 9.889, 6.584], [9.432, 4.732, 3.273], [0.013, 9.874, 2.508], [0.311, 9.688, 5.804], [0.853, 3.447, 5.451], [1.931, 8.124, 2.053], [3.735, 9.414, 0.017], [2.428, 0.643, 4.383], [7.024, 9.583, 3.248], [6.236, 0.098, 0.634], [8.549, 1.761, 5.006], [5.049, 2.343, 2.218], [8.917, 2.52, 7.322], [5.646, 2.326, 6.936], [5.302, 7.784, 3.288], [5.03, 9.161, 5.491], [4.737, 5.304, 2.591], [9.581, 7.058, 4.875], [5.782, 1.142, 4.537], [7.271, 6.261, 3.651], [5.488, 4.589, 8.04], [9.901, 1.581, 0.503], [9.333, 4.03, 0.365], [0.342, 2.471, 2.852], [9.164, 7.417, 1.861], [2.26, 1.012, 1.758], [3.1, 3.093, 3.674], [9.522, 0.384, 8.237], [5.459, 9.839, 8.059], [2.494, 8.631, 6.13], [7.331, 2.532, 9.6], [2.083, 5.472, 3.887]], "Si": [[4.998, 0.267, 9.575], [0.308, 8.465, 1.731], [8.685, 5.805, 4.349], [1.924, 0.158, 5.794], [9.634, 8.934, 8.858], [5.459, 9.361, 3.845], [0.626, 1.219, 1.85]], "Y": [[2.837, 6.042, 1.863], [6.999, 7.78, 1.627]]}}, "run_times": ["a learned potential's quench at 7 K/ps in LAMMPS, 4 melts to a run, 4 runs (398 to 401 atoms): 4,414 to 4,546 s each on 4 vCPUs (AMD EPYC).", "a learned potential's quench of 6 small cells in LAMMPS (81 atoms): 176 s on 4 vCPUs (AMD EPYC).", "r²SCAN relaxation, 6 runs (79 to 81 atoms): 12 to 42 s each on 16 vCPUs (AMD EPYC, Intel Xeon).", "r²SCAN single point, 6 runs (79 to 81 atoms): 5 to 11 s each on 16 vCPUs (AMD EPYC, Intel Xeon).", "HSE06 single point, 6 runs (79 to 81 atoms): 11 to 25 s each on 16 vCPUs (AMD EPYC)."]}